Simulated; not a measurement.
{"series": "Thermal ALD on NiSi(010) from Ni(PF3)4", "what_changes": "the co-reactant", "about": "These values are gathered from the members' own records, and the series may have further members that aren't given here. A pair of members is compared in the methods that have both. The methods disagree on it if two put it in opposite orders, each by more than any stated margin, and it's otherwise too close to tell if one is within that margin. Signs are counted likewise. A percentage is null where the mean size is within the margin. Agreement between methods doesn't show that they're right.", "quantities": [{"quantity": "the width of the film's window of self-limited growth up to 400 °C, in K (25 for each temperature in it)", "methods_and_checks": ["Our own mean-field simulations of thermal ALD on one face of the film, every 25 °C from 50 to 650 °C, with rate constants from plane-wave DFT: rev-vdW-DF2's structures and vibrations, and each functional's single points. Doses are 10 Pa of the precursor for 2 s and 100 Pa of each co-reactant for 10 s. optB88-vdW is close kin to rev-vdW-DF2, and RPBE has no dispersion, which can give a molecule a false barrier to landing. The model has only the film's own surface and buries free carbon only where a quantity says so, so it can miss the decomposition that ends a real window. It assumes that by-products never return, so that an uphill cycle can run, that a dose of Si or B limits itself, and that just one layer of a compound film can react in a cycle, and mixes freely. It also assumes that H and a co-reactant's own species don't crowd the precursor's, though in DFT's layers they do. Many windows rest on that, so a note gives rev-vdW-DF2's value with shared crowding where it differs. Each cycle has its own list of steps, whose choice can change a carbon-bearing precursor's growth hundreds of times, and decide whether there is any. A full layer can jam, since a step's products need their whole size in it, which can give a false lack of growth. Growth can be very sensitive to those sizes: making one residue 7% smaller cut one cycle's a hundredfold, and giving fragments that differ only in H their own sizes, in place of one, moved some onsets by over 200 K, in several functionals alike. Growth counts as the film's where it's near its composition, the precursor doesn't go on depositing with its residues, and no one foreign solid stays favoured, with over one atom a nm² of its foreign elements on the face, through all the doses (in unlimited growth, the precursor's) of the last cycle, or of most of the last ones where they swing. One usually is after some dose, so a real film may be impure. Growth doesn't count as self-limited where a longer dose of the precursor, or of a co-reactant with Al or Zn, was found to raise the deposit steeply, to several layers. All four functionals put every checked deposition from a halide, a carbonyl or RuO4 too far uphill, by about half of its enthalpy's mean size, so a lack of growth, or etching, may be false even where they agree. This model missed our pass mark against published processes (70% of each outcome right, and temperatures within 50 K, better than guessing their median and 75% in order). So did an earlier version, whose cases guided its changes. It ran at its own doses, on flat faces, and is fitted to no case, but wasn't built blind to any. Growth counted, self-limited or not, at any temperature that the paper tried, unless one foreign solid stayed favoured. The figures are rev-vdW-DF2's. Its new cases are too few for a pass. Of 6 processes that grew the metal, it grew it in 3, but all of those are just old cases with one more dose. In 6 that grew an oxide or a nitride, it grew no metal, but nothing else either. For 7 precursors, its temperatures of decomposition were a mean 219 K from the published ones (42% of the absolute temperature; +162 K with its sign), or 120 K (23%; +40 K) if their carbon can become graphite, against 85 K for guessing their median. Many of the published ones are only upper bounds, and one is disputed. On the old cases, which are no test of the changes, it grew the metal in 19 of the 24 that did (RPBE in 4, and rev-vdW-DF2 in 2 if every adsorbate crowds every other), and wrongly in 3 of the 11 that didn't. It was off by 78 K (16%; +58 K) in 18 lowest reported temperatures of growth, against 47 K for guessing, and by 267 K (50%; +255 K) in 8 of decomposition, or 126 K (24%; +37 K) with graphite, against 86 K. Temperatures outside 50 to 650 °C count as those ends, and without graphite 9 of the 15 precursors didn't decompose below 650 °C. Most of the processes that grew the metal burn the ligands of Ru, Rh or Ir, and none confirms the model's growth from a chloride, or of a silicide or an aluminide. The model also missed our pass mark on published processes for Co, Cu, Ni, Pt, W and four nitrides, with no silicide or aluminide among them. They were listed beforehand, but the model was then changed after runs on closely related cycles, and a few weren't calculated. In rev-vdW-DF2 it grew the metal in 13 of 15 that did (7 if every adsorbate crowds every other, and 4 in RPBE), though two of those were only a Cu precursor's own decomposition. The count stayed at 13 until more of nitrogen's steps were added, which made it 14, but that came after these results had been seen, so the gain is no test. It grew the metal in just 2 of 12 more that had been set aside as poorer tests. It grew a conducting nitride in 2 of 10 that did, and only from 450 °C. Of 28 that gave an oxide, another nitride or nothing, it wrongly grew the conductor in 11 (4 with that crowding), and nothing in 14. With O₂ or O₃ as the only co-reactant, all 12 processes of Co, Cu, Ni and W really gave oxides, but it gave the metal in 7. It was off by a mean 122 K (23% of the absolute temperature; +89 K with its sign) in 11 lowest reported temperatures of growth, most of all on the nitrides, against 79 K for guessing their median. In 11 temperatures of decomposition, many only bounds and none on Cu or Ni, it was off by 264 K (51%; +264 K), or 135 K (26%; +84 K) with graphite, against 66 K. Those figures count as 650 °C the 2 that didn't grow below that, and the 7 that didn't decompose (1 with graphite)."], "members": [{"member": "Si2Cl6 and then H2", "rev-vdW-DF2": 0.0, "r²SCAN+rVV10": 0.0, "optB88-vdW": 0.0, "RPBE": 0.0}, {"member": "Si2H6", "rev-vdW-DF2": 0.0, "r²SCAN+rVV10": 0.0, "optB88-vdW": 0.0, "RPBE": 0.0}, {"member": "Si3H8", "rev-vdW-DF2": 0.0, "r²SCAN+rVV10": 0.0, "optB88-vdW": 0.0, "RPBE": 0.0}, {"member": "SiCl4 and then H2", "rev-vdW-DF2": 0.0, "r²SCAN+rVV10": 0.0, "optB88-vdW": 0.0, "RPBE": 0.0}, {"member": "SiH2Cl2", "rev-vdW-DF2": 0.0, "r²SCAN+rVV10": 0.0, "optB88-vdW": 0.0, "RPBE": 0.0}, {"member": "SiH2I2", "rev-vdW-DF2": 0.0, "r²SCAN+rVV10": 0.0, "optB88-vdW": 0.0, "RPBE": 0.0}, {"member": "SiH3CH3", "rev-vdW-DF2": 0.0, "r²SCAN+rVV10": 0.0, "optB88-vdW": 0.0, "RPBE": 0.0}, {"member": "SiH3Cl", "rev-vdW-DF2": 0.0, "r²SCAN+rVV10": 0.0, "optB88-vdW": 0.0, "RPBE": 0.0}, {"member": "SiH3N(CH3)2", "rev-vdW-DF2": 0.0, "r²SCAN+rVV10": 0.0, "optB88-vdW": 0.0, "RPBE": 0.0}, {"member": "SiH4", "rev-vdW-DF2": 0.0, "r²SCAN+rVV10": 0.0, "optB88-vdW": 0.0, "RPBE": 0.0}, {"member": "SiH4 and then H2", "rev-vdW-DF2": 0.0, "r²SCAN+rVV10": 0.0, "optB88-vdW": 0.0, "RPBE": 0.0}, {"member": "SiHCl3 and then H2", "note": "Near or below the simulated amounts of Ni*, DFT's layers rebuild the face or react, so their saturation is unsure, and a real face may go on reacting.", "rev-vdW-DF2": 0.0, "r²SCAN+rVV10": 0.0, "optB88-vdW": 0.0, "RPBE": 0.0}], "agreement": {"margin": 25.0, "all methods but RPBE": {"on_each_member's_sign": {"agree": 0, "disagree": 0, "too_close_to_tell": 12}, "on_each_pair's_order": {"agree": 0, "disagree": 0, "too_close_to_tell": 66}}, "all methods": {"on_each_member's_sign": {"agree": 0, "disagree": 0, "too_close_to_tell": 12}, "on_each_pair's_order": {"agree": 0, "disagree": 0, "too_close_to_tell": 66}}, "r²SCAN+rVV10 against rev-vdW-DF2": {"on_each_member's_sign": {"agree": 0, "disagree": 0, "too_close_to_tell": 12}, "on_each_pair's_order": {"agree": 0, "disagree": 0, "too_close_to_tell": 66}, "mean_difference": 0.0, "mean_absolute_difference_as_percent_of_the_mean_size": null, "mean_absolute_difference_in_changes_between_members_as_percent_of_their_mean_size": null}, "optB88-vdW against rev-vdW-DF2": {"on_each_member's_sign": {"agree": 0, "disagree": 0, "too_close_to_tell": 12}, "on_each_pair's_order": {"agree": 0, "disagree": 0, "too_close_to_tell": 66}, "mean_difference": 0.0, "mean_absolute_difference_as_percent_of_the_mean_size": null, "mean_absolute_difference_in_changes_between_members_as_percent_of_their_mean_size": null}, "RPBE against rev-vdW-DF2": {"on_each_member's_sign": {"agree": 0, "disagree": 0, "too_close_to_tell": 12}, "on_each_pair's_order": {"agree": 0, "disagree": 0, "too_close_to_tell": 66}, "mean_difference": 0.0, "mean_absolute_difference_as_percent_of_the_mean_size": null, "mean_absolute_difference_in_changes_between_members_as_percent_of_their_mean_size": null}}}]}